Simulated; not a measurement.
{"formula": "Nb2O3", "space_group": "R-3", "property": "Seebeck coefficient against doping and temperature", "of": {"carriers": "electrons"}, "method": {"name": "Boltzmann equation at a constant relaxation time, on HSE06's bands with spin–orbit coupling, as our own script fitted them to its levels and r²SCAN's", "program": "The DFT code and BoltzTraP2 26.3.1", "known_error": "In our tests on 16 doped crystals with gaps under 1 eV in r²SCAN, it missed 66 measured coefficients by 20 μV/K in the median, and nine in ten by under 70."}, "notes": ["BoltzTraP2 interpolated the bands from 101 k-points that symmetry leaves distinct, and misses further points near the edges by about 2 meV.", "The undoped values hang on the gap, and the coefficient above all on the assumption that electrons and holes have the same relaxation time. At 300 K they hold only for a perfect crystal, since a real one's defects can outnumber so few carriers. At 300 K the coefficient can be tens of μV/K off, since the sums count no state over 18 kT from the Fermi level.", "Each mass is that of one parabolic band with as many electrons and the same conductivity or Seebeck coefficient. Those are of the electrons alone, and count the undoped crystal's own among them.", "The values without an axis are for grains of all orientations side by side.", "While one sign of carrier conducts, the coefficient depends on how the relaxation time changes with energy, and not on its length. The second set of values has scattering in proportion to the density of states, which in doped crystals missed measurements by more, nearly always falling short, and sometimes had the wrong sign.", "Doping only moves the Fermi level in the static crystal's bands, which is crude at 10²¹ per cm³. Phonon drag and polarons are left out, and whether the crystal can be so doped or so heated isn't calculated."], "caution": "Some of these results are doubtful; see the notes after them.", "structure": {"cell": {"a": 8.07, "c": 14.524}, "sites": [["Nb", "6c", 0, 0, 0.2218], ["Nb", "18f", 0.0204, 0.2087, 0.4225], ["O", "18f", 0.0228, 0.202, 0.6757], ["O", "18f", 0.0814, 0.2402, 0.1636]], "relaxed_in": "r²SCAN", "starting_structure": "a guess, made by putting other elements into another crystal's structure, and relaxing or resizing it with learned potentials"}, "values": {"net_doping_per_cm3": [1e+18, 1e+19, 1e+20, 1e+21], "seebeck_coefficient_microvolt_per_K": {"300 K": [-770, -574, -375, -172], "600 K": [306, -8, -408, -227], "900 K": [226, 211, -64, -258]}, "seebeck_coefficient_with_scattering_by_density_of_states_microvolt_per_K": {"300 K": [-659, -570, -374, -184], "600 K": [410, 452, -138, -252], "900 K": [268, 277, 313, -164]}, "seebeck_coefficient_by_axis_microvolt_per_K": {"a": {"300 K": [-772, -576, -378, -174], "600 K": [292, -38, -416, -234], "900 K": [211, 194, -96, -266]}, "c": {"300 K": [-761, -566, -367, -163], "600 K": [350, 95, -376, -196], "900 K": [271, 265, 63, -214]}}, "conductivity_over_relaxation_time_1e18_per_ohm_m_s": {"300 K": [0.0047, 0.046, 0.46, 4.2], "600 K": [0.11, 0.077, 0.32, 3.0], "900 K": [0.82, 0.75, 0.54, 2.6]}, "conductivity_over_relaxation_time_by_axis_1e18_per_ohm_m_s": {"a": {"300 K": [0.0055, 0.055, 0.55, 5.0], "600 K": [0.13, 0.09, 0.39, 3.6], "900 K": [0.92, 0.85, 0.65, 3.4]}, "c": {"300 K": [0.0029, 0.029, 0.29, 2.6], "600 K": [0.083, 0.052, 0.18, 1.6], "900 K": [0.61, 0.55, 0.33, 1.2]}}, "undoped_seebeck_coefficient_microvolt_per_K": {"300 K": 551, "600 K": 327, "900 K": 228}, "undoped_seebeck_coefficient_with_scattering_by_density_of_states_microvolt_per_K": {"300 K": 805, "600 K": 402, "900 K": 267}, "undoped_seebeck_coefficient_by_axis_microvolt_per_K": {"a": {"300 K": 534, "600 K": 315, "900 K": 213}, "c": {"300 K": 602, "600 K": 362, "900 K": 272}}, "undoped_conductivity_over_relaxation_time_1e18_per_ohm_m_s": {"300 K": 0.00048, "600 K": 0.12, "900 K": 0.83}, "undoped_conductivity_over_relaxation_time_by_axis_1e18_per_ohm_m_s": {"a": {"300 K": 0.00054, "600 K": 0.14, "900 K": 0.93}, "c": {"300 K": 0.00037, "600 K": 0.09, "900 K": 0.62}}, "undoped_carriers_of_each_sign_per_cm3": {"300 K": 1.5e+16, "600 K": 4.3e+18, "900 K": 3.5e+19}, "fermi_level_above_the_conduction_band_bottom_eV": {"300 K": [-0.19, -0.13, -0.07, 0.0], "600 K": [-0.33, -0.29, -0.18, -0.05], "900 K": [-0.38, -0.36, -0.29, -0.11]}, "conductivity_mass_in_electron_masses": {"300 K": [6.1, 6.1, 6.1, 6.8], "600 K": [8.9, 8.9, 8.9, 9.5], "900 K": [10, 10, 10, 11]}, "seebeck_mass_in_electron_masses": {"300 K": [8.7, 8.7, 8.6, 7.5], "600 K": [6.4, 6.4, 6.4, 6.1], "900 K": [5.7, 5.7, 5.7, 5.6]}, "highest_power_factor_over_relaxation_time_1e10_W_per_m_K2_s": {"300 K": 13, "600 K": 15, "900 K": 18}, "doping_at_that_power_factor_per_cm3": {"300 K": 8e+20, "600 K": 1e+21, "900 K": 1e+21}, "seebeck_coefficient_at_that_power_factor_microvolt_per_K": {"300 K": -196, "600 K": -227, "900 K": -258}, "gap_of_these_bands_eV": 0.49}, "ground_state": {"method": "r²SCAN", "program": "dft", "energy_above_hull_meV_per_atom": 0, "magnetic_order": "none"}, "notes_on_the_results": {"notes": ["The electrons are so heavy that they may hop rather than move in bands, which the calculation assumes.", "The bands are r²SCAN's, corrected by a fit to HSE06's own levels at 36 k-points. Near the edges the fit misses a point that is left out of it by about 6 meV, on average.", "The bands have a gap of 0.49 eV, against a gap of 0.25 eV in r²SCAN with spin–orbit coupling.", "Within 0.3 eV of their bottom, the conduction bands have minima at the zone-boundary point k = (0, 0.5, 1) (3 valleys), at a point near k = (0.23, −0.05, 0.88) (6 valleys, 0.10 eV higher), at a point near k = (0, 0, 0.65) (2 valleys, 0.11 eV higher), at the zone-boundary point k = (0, 0, 1.5) (one valley, 0.21 eV higher) and further off at other points. Here k is in the reciprocal axes of the conventional cell. Valleys with a barrier of under 15 meV between them count as one.", "The undoped crystal's own electrons and holes change the coefficient by 10 μV/K or more up to 10²⁰ per cm³ at 600 K and up to 10²⁰ at 900 K, and the second set's often at heavier doping and lower temperature too. Those values, of which some even have their sign reversed, hang on the gap, and on giving electrons and holes the same relaxation time.", "The highest power factor is sought among the dopings of 10¹⁷ to 10²¹ per cm³ that give the coefficient the carriers' own sign, and leave the Fermi level within 0.5 eV of the gap. At 600 and 900 K it is still rising at one of those limits.", "The remaining notes are on the crystal's structure and ground state.", "In r²SCAN, a gap as narrow as this crystal's is often half the real one, or less."]}, "run_times": {"this_property": ["r²SCAN+SOC single point with band energies, 5 runs (20 atoms, 81 k-points): from 13 s (bands at 6 k-points) to 32 s (bands at 49 k-points) on 16 vCPUs (AMD EPYC), summing to 2.0 min.", "Gaussian-process model of a hybrid's correction to the bands, 3 runs: 1 to 2 s each on 4 vCPUs (AMD EPYC), summing to 4 s.", "HSE06+SOC single point with band energies, 5 runs (20 atoms, 3×3×3 k-mesh, bands at 6 k-points, light settings): 90 s to 1.8 min each on 32 vCPUs (AMD EPYC), summing to 8.3 min.", "BoltzTraP2, band interpolation and Boltzmann transport (20 atoms, 9 bands, 101 irreducible k-points): 3 s on 4 vCPUs (AMD EPYC).", "BoltzTraP2, band interpolation and search for valleys (20 atoms, 9 bands, 101 irreducible k-points): 2 s on 4 vCPUs (AMD EPYC).", "Together these used 5.0 vCPU-hours."]}}